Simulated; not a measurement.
{"formula": "Fr2CuSb", "space_group": "Cmcm", "property": "Bader charges", "method": {"name": "r²SCAN+rVV10, with Bader's analysis of the density", "program": "our DFT code", "known_error": "In our tests on over 100 crystals, our DFT code's and VASP's mean charges of an element differed by 0.01 e in the median, and by about 0.3 e at most, in perchlorates, where our DFT code's match a calculation with all the electrons."}, "notes": ["A Bader charge is not an oxidation state: in a salt it's usually smaller, and in an alloy it also counts how the atoms share the space.", "Our own script averages the atoms' charges, and gives any maximum of the density on a bond between two like atoms of a non-metal or metalloid to those atoms.", "The values leave out spin–orbit coupling.", "The remaining notes are on the crystal's structure and ground state.", "Nearly all the compounds of Fr from which the hull is built are copies of like elements' compounds, so a missing competing phase is likelier than usual.", "Without spin–orbit coupling, a narrow gap in r²SCAN+rVV10 of a compound of Sb, Te, Hg or Tl can be too wide as well as too narrow."], "structure": {"cell": {"a": 11.959, "b": 7.772, "c": 7.022}, "sites": [["Fr", "8g", 0.165, 0.3231, 0.25], ["Cu", "4a", 0, 0, 0], ["Sb", "4c", 0, 0.7733, 0.25]], "relaxed_in": "r²SCAN+rVV10", "starting_structure": "a guess, made by putting other elements into a structure that a learned potential had relaxed, and scaling its cell"}, "values": {"mean_charges_e": {"Fr": 0.68, "Cu": -0.26, "Sb": -1.09}, "mean_basin_volumes_Å3": {"Fr": 44.5, "Cu": 25.5, "Sb": 48.7}}, "ground_state": {"method": "r²SCAN+rVV10", "program": "our DFT code", "energy_above_hull_meV_per_atom": 33, "magnetic_order": "none"}, "run_times": {"this_property": ["Our DFT code, r²SCAN+rVV10 single point with Bader charges (8 atoms, 128 k-points): 85 s on 4 vCPUs (Intel Xeon)."]}}